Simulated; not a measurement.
{"material": "amorphous Si₉₁La₉ oxynitride with 6% N", "family": "silicate, aluminate and oxynitride glasses", "design": {"Al": 0, "Mg": 0, "Sr": 0, "La": 9, "Y": 0, "Sc": 0, "Ta": 0, "Ti": 0, "nitrogen": 6}, "nominal_atomic_percent": {"Si": 31.4, "La": 3.11, "O": 61.56, "N": 3.93}, "method": "One small cell of this glass, which a learned potential quenched from the melt. r²SCAN in the DFT code relaxed the atoms without spin, in a cell whose volume the potential had set, and HSE06 was run on the result. A gap lies between a cell's highest filled and lowest empty levels at Γ, so tail and defect states count. The formation energy is from the elements' crystals and O₂ and N₂ molecules, with no correction. The quench is many orders of magnitude faster than any real melt's, and the glass has no hydrogen or pores, so a deposited film may be denser or lighter. This composition may crystallise, unmix or lose nitrogen when it is really melted.", "check_against_measurements": "None of these values has been checked against measurements.", "atoms_in_the_cell": {"La": 3, "N": 3, "O": 50, "Si": 25}, "shows_crystalline_order": false, "formation_energy_ev_per_atom": -2.839, "r2scan_gap_ev": 4.748, "hse06_gap_ev": 5.807, "relaxation": {"converged": true, "steps": 9, "energy_change_ev": -0.143, "largest_force_left_ev_per_angstrom": 0.035}, "structure_from_the_learned_potential": {"cubic_cell_side_angstrom": 10.664, "positions_angstrom": {"La": [[4.862, 3.924, 10.112], [8.476, 9.198, 6.05], [7.15, 0.8, 3.137]], "N": [[5.472, 4.627, 5.847], [9.688, 6.468, 2.379], [6.467, 2.553, 4.641]], "O": [[9.144, 10.328, 3.869], [7.591, 5.059, 3.765], [3.121, 9.778, 1.197], [2.727, 1.569, 2.046], [0.446, 6.032, 4.813], [3.901, 5.976, 10.081], [10.26, 5.833, 9.991], [0.643, 3.742, 1.718], [0.383, 8.552, 3.955], [4.195, 6.314, 7.52], [4.183, 0.304, 8.15], [3.576, 2.777, 8.672], [10.229, 10.221, 7.139], [9.751, 2.54, 3.495], [5.216, 2.649, 1.51], [1.021, 3.501, 5.062], [7.003, 6.602, 7.381], [4.023, 9.124, 3.584], [0.658, 4.952, 7.362], [6.529, 4.262, 8.592], [0.73, 10.39, 2.185], [3.742, 8.47, 8.819], [3.932, 3.16, 3.834], [7.959, 4.382, 6.266], [1.789, 6.751, 8.747], [6.135, 9.038, 7.942], [10.337, 1.677, 8.831], [8.651, 4.083, 1.647], [10.248, 8.152, 0.288], [8.419, 8.293, 8.888], [4.064, 2.057, 6.188], [1.264, 0.673, 10.619], [7.689, 8.701, 0.725], [9.335, 10.422, 10.23], [10.04, 1.958, 6.231], [1.585, 4.319, 9.916], [4.802, 7.104, 5.036], [8.893, 7.419, 4.863], [1.782, 1.226, 7.307], [3.14, 4.102, 1.464], [4.109, 9.244, 6.246], [7.08, 6.211, 1.491], [5.576, 10.547, 1.974], [2.782, 5.296, 5.632], [6.269, 7.141, 9.886], [1.399, 6.175, 1.158], [6.365, 9.449, 4.811], [0.787, 0.747, 4.465], [9.692, 1.87, 0.859], [5.162, 8.037, 1.453]], "Si": [[3.344, 1.615, 7.612], [10.36, 1.007, 10.297], [4.515, 9.448, 7.8], [3.413, 6.872, 8.865], [0.09, 2.201, 4.796], [0.85, 5.44, 8.94], [6.522, 7.545, 0.783], [4.47, 9.401, 2.038], [10.198, 7.116, 3.99], [4.238, 5.898, 5.958], [1.182, 4.959, 5.776], [8.254, 5.505, 2.357], [4.881, 2.954, 5.148], [1.721, 4.6, 0.866], [6.763, 4.973, 7.216], [9.876, 3.065, 1.925], [6.911, 7.721, 8.547], [10.532, 6.646, 0.806], [0.143, 1.04, 7.385], [7.078, 4.093, 4.925], [0.088, 10.145, 3.64], [3.807, 2.782, 2.252], [4.894, 8.751, 4.902], [2.008, 0.274, 1.355], [8.948, 8.889, 10.349]]}}, "structure_relaxed_by_dft": {"cubic_cell_side_angstrom": 10.664, "positions_angstrom": {"La": [[4.898, 3.892, 10.128], [8.442, 9.25, 5.987], [7.09, 0.863, 3.034]], "N": [[5.46, 4.63, 5.857], [9.689, 6.445, 2.355], [6.443, 2.583, 4.62]], "O": [[9.13, 10.382, 3.856], [7.558, 5.096, 3.75], [3.091, 9.756, 1.209], [2.736, 1.556, 2.065], [0.404, 6.042, 4.827], [3.898, 5.954, 10.106], [10.265, 5.817, 9.982], [0.645, 3.797, 1.689], [0.363, 8.565, 3.912], [4.222, 6.324, 7.539], [4.188, 0.272, 8.152], [3.613, 2.734, 8.714], [10.205, 10.251, 7.104], [9.825, 2.557, 3.495], [5.235, 2.619, 1.591], [1.083, 3.515, 5.041], [7.055, 6.586, 7.395], [3.973, 9.067, 3.583], [0.657, 4.92, 7.357], [6.548, 4.227, 8.582], [0.694, 10.422, 2.173], [3.739, 8.452, 8.86], [3.887, 3.153, 3.875], [7.944, 4.402, 6.23], [1.802, 6.721, 8.728], [6.113, 9.0, 7.895], [10.336, 1.661, 8.84], [8.632, 4.042, 1.675], [10.259, 8.143, 0.294], [8.408, 8.328, 8.902], [4.082, 2.053, 6.221], [1.285, 0.692, 10.624], [7.7, 8.672, 0.743], [9.342, 10.421, 10.268], [10.087, 2.012, 6.236], [1.61, 4.317, 9.916], [4.86, 7.104, 5.042], [8.863, 7.442, 4.813], [1.787, 1.22, 7.327], [3.159, 4.083, 1.461], [4.061, 9.202, 6.246], [7.076, 6.168, 1.443], [5.523, 10.516, 2.005], [2.773, 5.372, 5.65], [6.268, 7.154, 9.876], [1.423, 6.203, 1.129], [6.305, 9.505, 4.797], [0.809, 0.739, 4.477], [9.717, 1.883, 0.862], [5.158, 8.018, 1.453]], "Si": [[3.354, 1.598, 7.64], [10.38, 1.004, 10.306], [4.483, 9.408, 7.791], [3.422, 6.85, 8.893], [0.148, 2.207, 4.804], [0.863, 5.413, 8.93], [6.517, 7.533, 0.772], [4.429, 9.358, 2.05], [10.185, 7.131, 3.974], [4.253, 5.93, 5.973], [1.189, 4.977, 5.765], [8.246, 5.489, 2.342], [4.867, 2.962, 5.17], [1.763, 4.624, 0.854], [6.783, 4.96, 7.232], [9.913, 3.078, 1.934], [6.918, 7.727, 8.539], [10.549, 6.63, 0.785], [0.145, 1.045, 7.381], [7.024, 4.133, 4.91], [0.069, 10.17, 3.639], [3.808, 2.777, 2.287], [4.87, 8.754, 4.901], [2.001, 0.278, 1.368], [8.953, 8.886, 10.368]]}}, "run_times": ["a learned potential's quench at 7 K/ps in LAMMPS, 4 melts to a run, 4 runs (400 atoms): 4,103 to 4,232 s each on 4 vCPUs (AMD EPYC).", "a learned potential's quench of 6 small cells in LAMMPS (81 atoms): 231 s on 4 vCPUs (AMD EPYC).", "r²SCAN relaxation, 6 runs (79 to 81 atoms): 38 to 100 s each on 16 vCPUs (Intel Xeon).", "r²SCAN single point, 6 runs (79 to 81 atoms): 9 to 22 s each on 16 vCPUs (AMD EPYC, Intel Xeon).", "HSE06 single point, 6 runs (79 to 81 atoms): 18 to 40 s each on 16 vCPUs (Intel Xeon)."]}